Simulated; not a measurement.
{"series": "Adsorption of SiH3(NMe2) on monoclinic ZrO₂(-111), beyond DFT", "what_changes": "how the surface is ended", "about": "These values are gathered from the members' own records, and the series may have further members that aren't given here. A pair of members is compared in the methods that have both. The methods disagree on it if two put it in opposite orders, each by more than any stated margin, and it's otherwise too close to tell if one is within that margin. Signs are counted likewise. A percentage is null where the mean size is within the margin. Agreement between methods doesn't show that they're right.", "quantities": [{"quantity": "adsorption energy, in eV", "methods_and_checks": ["Plane-wave PAW DFT, with one adsorbate in a periodic slab's cell. A learned potential proposed the poses, r²SCAN+rVV10 relaxed the best, and the other functionals took its lowest structure, which they relaxed again on metals and left as it was elsewhere, so another form may be lower in them. Each value is for the lowest structure found in which the adsorbate stays whole, counted from the clean slab and the free adsorbate, and is negative for binding. A member that reacted in every start, or in effect in its lowest structure, is missing. Reactions weren't searched for and no barrier was calculated, so a member with no remark on a lower product may be only metastable too. Members can also differ in their cell, as each one's coverage shows, and unlike surfaces in their slab's thickness and in how fully they're ended. The methods beyond DFT are single points on r²SCAN+rVV10's structures. The RPA takes the whole slab and PBEsol's orbitals, and rSE adds renormalised single excitations. A CCSD(T)-corrected value is RPA+rSE's on the slab, or failing that r²SCAN+rVV10's, plus CCSD(T)'s difference from it on a capped cluster."], "members": [{"member": "bare monoclinic ZrO₂(-111)", "note": "0.8 per nm²; Si bonded to the surface's O at 1.68 Å; in r²SCAN+rVV10 its class is unchecked against measurements; in RPA+rSE its class is unchecked against measurements", "RPA+rSE": -1.7, "RPA": -1.42, "r²SCAN+rVV10": -1.72, "rev-vdW-DF2": -1.36, "RPBE-D3": -1.24, "HSE06-D3": -1.89, "ωB97M-V": -1.81}, {"member": "hydroxylated monoclinic ZrO₂(-111), with 4.5 bridging OH per nm²", "note": "0.8 per nm²; H bonded to the surface's Zr at 2.02 Å, with 1 Zr–O bond of the slab opened; in r²SCAN+rVV10 its class is unchecked against measurements; in RPA+rSE its class is unchecked against measurements", "RPA+rSE": -1.66, "RPA": -1.58, "r²SCAN+rVV10": -1.89, "rev-vdW-DF2": -1.48, "RPBE-D3": -1.43, "HSE06-D3": -2.22, "ωB97M-V": -1.93}], "agreement": {"margin": 0.05, "all methods": {"on_each_member's_sign": {"agree": 2, "disagree": 0}, "on_each_pair's_order": {"agree": 0, "disagree": 0, "too_close_to_tell": 1}}, "RPA against RPA+rSE": {"on_each_member's_sign": {"agree": 2, "disagree": 0}, "on_each_pair's_order": {"agree": 0, "disagree": 0, "too_close_to_tell": 1}, "mean_difference": 0.18, "mean_absolute_difference_as_percent_of_the_mean_size": 10.7, "mean_absolute_difference_in_changes_between_members_as_percent_of_their_mean_size": null}, "r²SCAN+rVV10 against RPA+rSE": {"on_each_member's_sign": {"agree": 2, "disagree": 0}, "on_each_pair's_order": {"agree": 0, "disagree": 0, "too_close_to_tell": 1}, "mean_difference": -0.125, "mean_absolute_difference_as_percent_of_the_mean_size": 7.4, "mean_absolute_difference_in_changes_between_members_as_percent_of_their_mean_size": null}, "rev-vdW-DF2 against RPA+rSE": {"on_each_member's_sign": {"agree": 2, "disagree": 0}, "on_each_pair's_order": {"agree": 0, "disagree": 0, "too_close_to_tell": 1}, "mean_difference": 0.26, "mean_absolute_difference_as_percent_of_the_mean_size": 15.5, "mean_absolute_difference_in_changes_between_members_as_percent_of_their_mean_size": null}, "RPBE-D3 against RPA+rSE": {"on_each_member's_sign": {"agree": 2, "disagree": 0}, "on_each_pair's_order": {"agree": 0, "disagree": 0, "too_close_to_tell": 1}, "mean_difference": 0.345, "mean_absolute_difference_as_percent_of_the_mean_size": 20.5, "mean_absolute_difference_in_changes_between_members_as_percent_of_their_mean_size": null}, "HSE06-D3 against RPA+rSE": {"on_each_member's_sign": {"agree": 2, "disagree": 0}, "on_each_pair's_order": {"agree": 0, "disagree": 0, "too_close_to_tell": 1}, "mean_difference": -0.375, "mean_absolute_difference_as_percent_of_the_mean_size": 22.3, "mean_absolute_difference_in_changes_between_members_as_percent_of_their_mean_size": null}, "ωB97M-V against RPA+rSE": {"on_each_member's_sign": {"agree": 2, "disagree": 0}, "on_each_pair's_order": {"agree": 0, "disagree": 0, "too_close_to_tell": 1}, "mean_difference": -0.19, "mean_absolute_difference_as_percent_of_the_mean_size": 11.3, "mean_absolute_difference_in_changes_between_members_as_percent_of_their_mean_size": null}}}]}